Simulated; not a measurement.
{"material": "P-3m1 CaMg₂N₂(10-11) on I-42d MgGeAs₂(110)", "family": "junctions of semiconductors and insulators", "design": {"substrate": "MgGeAs2", "film": "CaMg2N2", "fit": 1}, "method": "One abrupt interface between two stoichiometric slabs in vacuum, at 0 K, with the film strained to the substrate. Indices are on the axes of each space group's standard setting. Each crystal was relaxed beforehand in r²SCAN+rVV10 in VASP. The learned potential PET-MAD ranked its faces and endings, and with D3 chose the arrangement, and but for magnetic metals and some other magnets set the film's thinning and inner displacements and each slab's far face, which DFT holds as they are. r²SCAN+rVV10 in our DFT code (PAW, 480 eV, dipole correction) relaxed up to 6 Å on each side of the interface, and the same atoms of each slab alone, for up to three pairs of endings. The values are those of the pair with the highest work of separation less the cost of its two cuts, which is the potential's less what the bare slabs gain in DFT. Band edges are those of the unstrained bulk crystals in HSE06, plus any spin–orbit shift from r²SCAN in VASP, lined up by the atoms' potentials in each slab's middle, and followed to the interface along any field there.", "check_against_measurements": {"summary": "The valence offsets were compared with published measurements on 103 pairs, whatever face was measured, and the conduction offsets on 40, many of them derived from measured gaps. They were 0.91 and 0.93 eV off (root mean square). Half of the valence offsets were within 0.38 eV, but 19 missed by over 1 eV, and the worst by 3.9 eV. Sorted afterwards, those with a face that is said to be made neutral by a partly filled plane, or with a warning of a field, did no better than predicting no change, and those with a gap of over 6 eV were about 1.2 eV off. The work and the dipole are unchecked. About a fifth of the library was added after this comparison: most of its magnets, ordered alloys and semimetals, every crystal of over 24 atoms, and those with Pr, Nd or a noble gas.", "properties": {"valence offset": {"bar": "missed, with a mean error in a change of 0.92 eV, against a bar of 0.35 and 1.76 for predicting no change", "least_change_taken_as_resolved": "0.95 eV"}, "conduction offset": {"bar": "missed, with a mean error in a change of 0.70 eV, against a bar of 0.35 and 1.42 for predicting no change", "least_change_taken_as_resolved": "0.95 eV"}}}, "known_limit": "Our DFT code often warns that a k-mesh, which is shifted off Γ, lacks the crystal's symmetry. For 107 bulk crystals with that warning, the HSE06 gaps were within 0.1 eV of VASP's. Its effect on the slabs is untested.", "warnings": ["Nothing tests how far the two crystals would react in time, or whether this interface could be grown. Other faces, endings or oxygen contents can give very different values."], "caution": "Some of these results are doubtful; see the notes after them.", "substrate": {"formula": "MgGeAs2", "space_group": "I-42d", "lattice_lengths_A": [5.944, 5.944, 11.071], "face": "(110)", "cells_in_the_ending": 1, "outer_planes_before_relaxing": "MgGeAs₂, MgGeAs₂ at 2.2 Å", "on_the_relaxed_bare_face": "each element's outermost atom lies at a depth of 0.0 Å for As, 0.8 Å for Mg and 0.9 Å for Ge", "hse06_gap_eV": 1.51, "r2scan_rvv10_gap_without_spin_orbit_coupling_eV": 1.25, "spin_orbit_coupling_included": true, "bare_ionisation_energy_eV": 5.35, "bare_electron_affinity_eV": 3.84}, "film": {"formula": "CaMg2N2", "space_group": "P-3m1", "lattice_lengths_A": [3.523, 3.523, 6.041], "face": "(10-11)", "cells_in_the_ending": 1, "outer_planes_before_relaxing": "Mg, CaN at 0.7 Å, N at 1.0 Å, Mg at 1.7 Å", "on_the_relaxed_bare_face": "each element's outermost atom lies at a depth of 0.0 Å for Mg, 0.5 Å for N and 0.6 Å for Ca", "note": "The lattice lengths are the unstrained crystal's, and the bare levels the strained film's.", "hse06_gap_eV": 3.31, "r2scan_rvv10_gap_without_spin_orbit_coupling_eV": 2.78, "spin_orbit_coupling_included": false, "bare_ionisation_energy_eV": 3.63, "bare_electron_affinity_eV": 0.32}, "fit": "2 cells of CaMg₂N₂(10-11) on 1 of MgGeAs₂(110), with [1-210] along [1-11], in 46.5 Å² and 114 atoms; the film is strained by −0.2% and −2.2% in the plane and +1.1% along its normal", "values": {"valence_offset_eV": -0.61, "conduction_offset_eV": 1.19, "work_of_separation_J_per_m2": 0.86, "shortest_distance_across_A": 2.05, "interface_dipole_eV": -2.33, "alignment": "straddling (type I), with the lower conduction edge in MgGeAs₂ and the higher valence edge in MgGeAs₂"}, "standard_errors": {}, "definitions": {"valence_offset_eV": "The film's valence edge less the substrate's.", "conduction_offset_eV": "The film's conduction edge less the substrate's.", "work_of_separation_J_per_m2": "The energy to part the interface into two relaxed slabs, with the film still strained.", "shortest_distance_across_A": "The shortest distance between an atom of the substrate and one of the film.", "interface_dipole_eV": "How far joining raises the film's levels against the substrate's, from where a common vacuum level puts them."}, "search": ["the learned potential PET-MAD, with D3's dispersion, relaxed 32 placings, and has a work of separation of 0.83 J/m² for this one", "MgGeAs₂ ends, before relaxing and in one cell of its face, in MgGeAs₂, MgGeAs₂ at 2.2 Å", "CaMg₂N₂ ends, before relaxing and in one cell of its face, in Mg, CaN at 0.7 Å, N at 1.0 Å, Mg at 1.7 Å"], "other_endings": [], "bonding": "shortest distance across 2.05 Å (N–As, the film's atom first); contacts within 1.17 times their covalent radii and 0.7 Å of both atoms' shortest: N–As 2.1 per nm² at 2.05 Å, N–Mg 2.1 per nm² at 2.18 Å, Mg–As 4.3 per nm² at 2.69–2.93 Å, Mg–Mg 2.1 per nm² at 2.70 Å, Ca–As 2.1 per nm² at 3.16 Å", "structure": {"cell_A": [[6.95, 0.0, 0.0], [-1.867, 6.695, 0.0], [0.0, 0.0, 56.0]], "symbols": "As Mg Ge As As Mg Ge As As Mg Ge As As Mg Ge As As Mg Ge As As Mg Ge As As Mg Ge As As Mg Ge As As Mg Ge As As Mg Ge As As Mg Ge As Mg N Ca N Mg Mg N Ca N Mg Mg N Ca N Mg Mg N Ca N Mg Mg N Ca N Mg Mg N Ca N Mg Mg N Ca N Mg Mg N Ca N Mg Mg N Ca N Mg Mg N Ca N Mg Mg N Ca N Mg Mg N Ca N Mg Mg N Ca N Mg Mg N Ca N Mg", "substrate_atoms": 44, "positions_from_the_learned_potential_A": [[2.47, 0.64, 7.23], [2.82, 3.09, 8.0], [-1.38, 6.54, 8.09], [5.22, 4.19, 7.6], [5.89, 0.88, 9.61], [3.42, 0.01, 9.63], [-0.91, 3.31, 9.72], [1.39, 4.11, 9.89], [4.88, 4.09, 11.74], [5.07, 6.69, 11.86], [2.56, 3.35, 11.87], [2.45, 0.91, 11.93], [1.5, 4.27, 13.85], [-0.93, 3.35, 13.96], [1.61, 6.7, 13.96], [5.79, 0.75, 14.06], [2.31, 0.75, 15.95], [2.54, 3.35, 16.06], [-1.87, 6.7, 16.06], [4.98, 4.27, 16.16], [5.91, 0.92, 18.05], [1.61, 6.7, 18.16], [-0.93, 3.35, 18.16], [1.38, 4.1, 18.26], [4.85, 4.1, 20.16], [-1.87, 6.7, 20.26], [2.54, 3.35, 20.26], [2.44, 0.92, 20.36], [1.5, 4.27, 22.26], [-0.93, 3.35, 22.36], [1.61, 6.7, 22.36], [5.79, 0.75, 22.47], [2.3, 0.76, 24.36], [2.51, 3.36, 24.45], [5.08, 6.68, 24.49], [4.95, 4.25, 24.55], [5.98, 0.88, 26.55], [3.49, 0.09, 26.57], [6.02, 3.33, 26.52], [1.33, 4.21, 26.65], [4.88, 3.88, 28.62], [5.08, 6.66, 28.9], [2.75, 2.91, 28.02], [2.64, 0.77, 28.93], [3.0, 5.94, 48.77], [1.26, 4.97, 48.22], [3.07, 2.96, 48.14], [4.85, 1.18, 47.79], [3.12, 0.25, 47.11], [1.31, 4.49, 46.16], [3.05, 3.55, 45.46], [1.37, 1.69, 45.28], [1.28, 6.49, 45.08], [3.03, 5.53, 44.44], [3.09, 3.13, 43.38], [1.36, 2.17, 42.7], [3.14, 0.3, 42.54], [3.06, 5.12, 42.37], [1.33, 4.17, 41.69], [1.37, 1.77, 40.63], [3.12, 0.81, 39.95], [3.04, 5.63, 39.78], [1.35, 3.76, 39.62], [3.09, 2.81, 38.94], [3.14, 0.41, 37.87], [3.02, 6.15, 37.2], [1.33, 4.27, 37.03], [3.11, 2.4, 36.86], [4.86, 1.45, 36.18], [3.05, 5.75, 35.12], [1.32, 4.75, 34.56], [3.11, 2.89, 34.31], [4.89, 1.02, 34.14], [3.18, 0.14, 33.4], [1.38, 4.35, 32.54], [3.1, 3.38, 31.84], [4.76, 1.71, 31.11], [1.38, 6.18, 31.46], [3.06, 5.22, 30.73], [-0.48, 5.94, 48.77], [4.74, 4.97, 48.22], [-0.4, 2.96, 48.14], [1.38, 1.18, 47.79], [6.59, 0.25, 47.11], [4.78, 4.49, 46.16], [-0.42, 3.55, 45.46], [4.84, 1.69, 45.28], [4.76, 6.49, 45.08], [-0.45, 5.53, 44.44], [-0.39, 3.13, 43.38], [4.83, 2.17, 42.7], [6.62, 0.3, 42.54], [-0.42, 5.12, 42.37], [4.8, 4.17, 41.69], [4.85, 1.77, 40.63], [6.59, 0.81, 39.95], [-0.44, 5.63, 39.78], [4.82, 3.76, 39.62], [-0.38, 2.81, 38.94], [6.61, 0.41, 37.87], [-0.46, 6.15, 37.2], [4.8, 4.27, 37.03], [-0.36, 2.4, 36.86], [1.38, 1.45, 36.18], [-0.44, 5.75, 35.09], [4.78, 4.8, 34.44], [-0.37, 2.86, 34.29], [1.39, 1.02, 34.07], [6.58, 0.12, 33.31], [4.85, 4.26, 32.47], [-0.35, 3.38, 31.85], [1.38, 1.7, 31.43], [4.82, 6.36, 31.05], [-0.31, 5.21, 30.78]], "relaxed_positions_A": [[2.47, 0.64, 7.23], [2.82, 3.09, 8.0], [-1.38, 6.54, 8.09], [5.22, 4.19, 7.6], [5.89, 0.88, 9.61], [3.42, 0.01, 9.63], [-0.91, 3.31, 9.72], [1.39, 4.11, 9.89], [4.88, 4.09, 11.74], [5.07, 6.69, 11.86], [2.56, 3.35, 11.87], [2.45, 0.91, 11.93], [1.5, 4.27, 13.85], [-0.93, 3.35, 13.96], [1.61, 6.7, 13.96], [5.79, 0.75, 14.06], [2.31, 0.75, 15.95], [2.54, 3.35, 16.06], [-1.87, 6.7, 16.06], [4.98, 4.27, 16.16], [5.91, 0.92, 18.05], [1.61, 6.7, 18.16], [-0.93, 3.35, 18.16], [1.38, 4.1, 18.26], [4.85, 4.1, 20.16], [-1.87, 6.7, 20.26], [2.54, 3.35, 20.26], [2.44, 0.92, 20.36], [1.5, 4.27, 22.26], [-0.93, 3.35, 22.36], [1.61, 6.7, 22.36], [5.79, 0.75, 22.47], [2.33, 0.72, 24.37], [2.46, 3.37, 24.53], [5.11, 6.64, 24.45], [4.93, 4.22, 24.53], [6.03, 0.89, 26.5], [3.56, 0.03, 26.6], [6.06, 3.34, 26.49], [1.35, 4.14, 26.84], [4.78, 3.85, 28.49], [5.01, 6.67, 28.8], [2.85, 2.46, 27.8], [2.79, 0.33, 29.27], [2.86, 6.1, 48.61], [1.13, 5.13, 48.05], [2.94, 3.12, 47.98], [4.71, 1.34, 47.63], [2.98, 0.41, 46.95], [1.17, 4.65, 46.0], [2.92, 3.71, 45.3], [1.23, 1.85, 45.12], [1.15, 6.65, 44.92], [2.89, 5.69, 44.28], [2.95, 3.29, 43.22], [1.22, 2.34, 42.54], [3.01, 0.46, 42.38], [2.92, 5.28, 42.21], [1.19, 4.33, 41.53], [1.24, 1.93, 40.47], [2.98, 0.98, 39.79], [2.9, 5.8, 39.62], [1.21, 3.92, 39.46], [2.96, 2.97, 38.78], [3.0, 0.57, 37.71], [2.88, 6.31, 37.03], [1.19, 4.44, 36.87], [2.98, 2.56, 36.7], [4.72, 1.61, 36.02], [2.92, 5.92, 34.96], [1.18, 4.97, 34.34], [2.98, 3.04, 34.15], [4.75, 1.19, 33.95], [3.04, 0.28, 33.24], [1.23, 4.48, 32.36], [2.95, 3.54, 31.68], [4.72, 1.92, 31.0], [1.17, 6.33, 31.19], [2.95, 5.3, 30.48], [-0.62, 6.1, 48.61], [4.6, 5.13, 48.05], [-0.54, 3.12, 47.98], [1.24, 1.34, 47.63], [6.46, 0.41, 46.95], [4.64, 4.65, 46.0], [-0.56, 3.71, 45.3], [4.7, 1.85, 45.12], [4.62, 6.65, 44.92], [-0.58, 5.69, 44.28], [-0.53, 3.29, 43.22], [4.7, 2.34, 42.54], [6.48, 0.46, 42.38], [-0.55, 5.28, 42.21], [4.67, 4.33, 41.53], [4.71, 1.93, 40.47], [6.46, 0.98, 39.79], [-0.57, 5.8, 39.62], [4.69, 3.92, 39.46], [-0.52, 2.97, 38.78], [6.48, 0.57, 37.71], [-0.59, 6.31, 37.03], [4.67, 4.44, 36.87], [-0.5, 2.56, 36.7], [1.25, 1.61, 36.02], [-0.58, 5.92, 34.94], [4.65, 4.96, 34.3], [-0.52, 3.03, 34.15], [1.27, 1.19, 33.89], [6.46, 0.28, 33.16], [4.68, 4.46, 32.33], [-0.5, 3.49, 31.74], [1.24, 1.84, 31.3], [4.67, 6.44, 30.94], [-0.53, 5.15, 30.54]], "largest_force_eV_per_A": 0.058}, "notes_on_the_results": {"warnings": ["The joined cell has rearranged, moving an atom of Ge in MgGeAs₂ by 1.3 Å, and another search could end elsewhere."]}, "run_times": ["structure search with the learned potential PET-MAD and D3 (114 atoms): 228 s on 16 vCPUs (Intel Xeon).", "r²SCAN+rVV10 potentials and edges of a bulk crystal in our DFT code, 2 runs (5 to 8 atoms): 5 to 6 s each on 16 vCPUs (AMD EPYC).", "HSE06 band edges of a bulk crystal in our DFT code, 2 runs (5 to 8 atoms): 5 to 21 s each on 16 vCPUs (AMD EPYC).", "r²SCAN+rVV10 relaxation of a slab in our DFT code, 3 runs (44 to 114 atoms): 56 to 2,996 s each on 16 vCPUs (AMD EPYC, Intel Xeon).", "r²SCAN+rVV10 single point of a slab in our DFT code, 3 runs (44 to 114 atoms): 27 to 286 s each on 16 vCPUs (AMD EPYC, Intel Xeon)."]}